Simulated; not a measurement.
{"series": "Thermal ALD on C49-TiSi₂(021) from Ti(N(CH3)2)3Cp", "what_changes": "the co-reactant", "about": "These values are gathered from the members' own records, and the series may have further members that aren't given here. A pair of members is compared in the methods that have both. The methods disagree on it if two put it in opposite orders, each by more than any stated margin, and it's otherwise too close to tell if one is within that margin. Signs are counted likewise. A percentage is null where the mean size is within the margin. Agreement between methods doesn't show that they're right.", "quantities": [{"quantity": "the width of the film's window of self-limited growth up to 400 °C, in K (25 for each temperature in it)", "methods_and_checks": ["Our own mean-field simulations of thermal ALD on one face of the film, every 25 °C from 50 to 650 °C, with rate constants from plane-wave DFT: rev-vdW-DF2's structures and vibrations, and each functional's single points. Doses are 10 Pa of the precursor for 2 s and 100 Pa of each co-reactant for 10 s. optB88-vdW is close kin to rev-vdW-DF2, and RPBE has no dispersion, which can give a molecule a false barrier to landing. The model has only the film's own surface and buries free carbon only where a quantity says so, so it can miss the decomposition that ends a real window. It assumes that by-products never return, so that an uphill cycle can run, that a dose of Si or B limits itself, and that just one layer of a compound film can react in a cycle, and mixes freely. It also assumes that H and a co-reactant's own species don't crowd the precursor's, though in DFT's layers they do. Many windows rest on that, so a note gives rev-vdW-DF2's value with shared crowding where it differs. Each cycle has its own list of steps, whose choice can change a carbon-bearing precursor's growth hundreds of times, and decide whether there is any. A full layer can jam, since a step's products need their whole size in it, which can give a false lack of growth. Growth can be very sensitive to those sizes: making one residue 7% smaller cut one cycle's a hundredfold, and giving fragments that differ only in H their own sizes, in place of one, moved some onsets by over 200 K, in several functionals alike. Growth counts as the film's where it's near its composition, the precursor doesn't go on depositing with its residues, and no one foreign solid stays favoured, with over one atom a nm² of its foreign elements on the face, through all the doses (in unlimited growth, the precursor's) of the last cycle, or of most of the last ones where they swing. One usually is after some dose, so a real film may be impure. Growth doesn't count as self-limited where a longer dose of the precursor, or of a co-reactant with Al or Zn, was found to raise the deposit steeply, to several layers. All four functionals put every checked deposition from a halide, a carbonyl or RuO4 too far uphill, by about half of its enthalpy's mean size, so a lack of growth, or etching, may be false even where they agree. This model missed our pass mark against published processes (70% of each outcome right, and temperatures within 50 K, better than guessing their median and 75% in order). So did an earlier version, whose cases guided its changes. It ran at its own doses, on flat faces, and is fitted to no case, but wasn't built blind to any. Growth counted, self-limited or not, at any temperature that the paper tried, unless one foreign solid stayed favoured. The figures are rev-vdW-DF2's. Its new cases are too few for a pass. Of 6 processes that grew the metal, it grew it in 3, but all of those are just old cases with one more dose. In 6 that grew an oxide or a nitride, it grew no metal, but nothing else either. For 7 precursors, its temperatures of decomposition were a mean 219 K from the published ones (42% of the absolute temperature; +162 K with its sign), or 120 K (23%; +40 K) if their carbon can become graphite, against 85 K for guessing their median. Many of the published ones are only upper bounds, and one is disputed. On the old cases, which are no test of the changes, it grew the metal in 19 of the 24 that did (RPBE in 4, and rev-vdW-DF2 in 2 if every adsorbate crowds every other), and wrongly in 3 of the 11 that didn't. It was off by 78 K (16%; +58 K) in 18 lowest reported temperatures of growth, against 47 K for guessing, and by 267 K (50%; +255 K) in 8 of decomposition, or 126 K (24%; +37 K) with graphite, against 86 K. Temperatures outside 50 to 650 °C count as those ends, and without graphite 9 of the 15 precursors didn't decompose below 650 °C. Most of the processes that grew the metal burn the ligands of Ru, Rh or Ir, and none confirms the model's growth from a chloride, or of a silicide or an aluminide. The model also missed our pass mark on published processes for Co, Cu, Ni, Pt, W and four nitrides, with no silicide or aluminide among them. They were listed beforehand, but the model was then changed after runs on closely related cycles, and a few weren't calculated. In rev-vdW-DF2 it grew the metal in 13 of 15 that did (7 if every adsorbate crowds every other, and 4 in RPBE), though two of those were only a Cu precursor's own decomposition. The count stayed at 13 until more of nitrogen's steps were added, which made it 14, but that came after these results had been seen, so the gain is no test. It grew the metal in just 2 of 12 more that had been set aside as poorer tests. It grew a conducting nitride in 2 of 10 that did, and only from 450 °C. Of 28 that gave an oxide, another nitride or nothing, it wrongly grew the conductor in 11 (4 with that crowding), and nothing in 14. With O₂ or O₃ as the only co-reactant, all 12 processes of Co, Cu, Ni and W really gave oxides, but it gave the metal in 7. It was off by a mean 122 K (23% of the absolute temperature; +89 K with its sign) in 11 lowest reported temperatures of growth, most of all on the nitrides, against 79 K for guessing their median. In 11 temperatures of decomposition, many only bounds and none on Cu or Ni, it was off by 264 K (51%; +264 K), or 135 K (26%; +84 K) with graphite, against 66 K. Those figures count as 650 °C the 2 that didn't grow below that, and the 7 that didn't decompose (1 with graphite)."], "members": [{"member": "Si2Cl6 and then H2", "note": "The precursor's carbon has no sink in the model's main runs, so any that stays shuts the face, and limits the growth by assumption. A lack of deposition by the precursor alone, or a window's upper end, is therefore no sign that it's stable. In the other limit, if its carbon can also become graphite with no barrier, which may be too easy, the precursor alone first goes on depositing at 575 °C in rev-vdW-DF2. Only bare C atoms and chains become graphite, so any other fragments can jam the face, and delay that by over 100 K.", "rev-vdW-DF2": 0.0, "r²SCAN+rVV10": 0.0, "optB88-vdW": 0.0, "RPBE": 0.0}, {"member": "Si2H6", "note": "The precursor's carbon has no sink in the model's main runs, so any that stays shuts the face, and limits the growth by assumption. A lack of deposition by the precursor alone, or a window's upper end, is therefore no sign that it's stable. In the other limit, if its carbon can also become graphite with no barrier, which may be too easy, the precursor alone first goes on depositing at 575 °C in rev-vdW-DF2. Only bare C atoms and chains become graphite, so any other fragments can jam the face, and delay that by over 100 K.", "rev-vdW-DF2": 0.0, "r²SCAN+rVV10": 0.0, "optB88-vdW": 0.0, "RPBE": 0.0}, {"member": "Si3H8", "note": "The precursor's carbon has no sink in the model's main runs, so any that stays shuts the face, and limits the growth by assumption. A lack of deposition by the precursor alone, or a window's upper end, is therefore no sign that it's stable. In the other limit, if its carbon can also become graphite with no barrier, which may be too easy, the precursor alone first goes on depositing at 575 °C in rev-vdW-DF2. Only bare C atoms and chains become graphite, so any other fragments can jam the face, and delay that by over 100 K.", "rev-vdW-DF2": 0.0, "r²SCAN+rVV10": 0.0, "optB88-vdW": 0.0, "RPBE": 0.0}, {"member": "SiCl4 and then H2", "note": "The precursor's carbon has no sink in the model's main runs, so any that stays shuts the face, and limits the growth by assumption. A lack of deposition by the precursor alone, or a window's upper end, is therefore no sign that it's stable. In the other limit, if its carbon can also become graphite with no barrier, which may be too easy, the precursor alone first goes on depositing at 575 °C in rev-vdW-DF2. Only bare C atoms and chains become graphite, so any other fragments can jam the face, and delay that by over 100 K.", "rev-vdW-DF2": 0.0, "r²SCAN+rVV10": 0.0, "optB88-vdW": 0.0, "RPBE": 0.0}, {"member": "SiH2Cl2", "note": "The precursor's carbon has no sink in the model's main runs, so any that stays shuts the face, and limits the growth by assumption. A lack of deposition by the precursor alone, or a window's upper end, is therefore no sign that it's stable. In the other limit, if its carbon can also become graphite with no barrier, which may be too easy, the precursor alone first goes on depositing at 575 °C in rev-vdW-DF2. Only bare C atoms and chains become graphite, so any other fragments can jam the face, and delay that by over 100 K. ", "rev-vdW-DF2": 0.0, "r²SCAN+rVV10": 0.0, "optB88-vdW": 0.0, "RPBE": 0.0}, {"member": "SiH2I2", "note": "The precursor's carbon has no sink in the model's main runs, so any that stays shuts the face, and limits the growth by assumption. A lack of deposition by the precursor alone, or a window's upper end, is therefore no sign that it's stable. In the other limit, if its carbon can also become graphite with no barrier, which may be too easy, the precursor alone first goes on depositing at 575 °C in rev-vdW-DF2. Only bare C atoms and chains become graphite, so any other fragments can jam the face, and delay that by over 100 K. ", "rev-vdW-DF2": 0.0, "r²SCAN+rVV10": 0.0, "optB88-vdW": 0.0, "RPBE": 0.0}, {"member": "SiH3CH3", "note": "The precursor's carbon has no sink in the model's main runs, so any that stays shuts the face, and limits the growth by assumption. A lack of deposition by the precursor alone, or a window's upper end, is therefore no sign that it's stable. In the other limit, if its carbon can also become graphite with no barrier, which may be too easy, the precursor alone first goes on depositing at 575 °C in rev-vdW-DF2. Only bare C atoms and chains become graphite, so any other fragments can jam the face, and delay that by over 100 K.", "rev-vdW-DF2": 0.0, "r²SCAN+rVV10": 0.0, "optB88-vdW": 0.0, "RPBE": 0.0}, {"member": "SiH3Cl", "note": "The precursor's carbon has no sink in the model's main runs, so any that stays shuts the face, and limits the growth by assumption. A lack of deposition by the precursor alone, or a window's upper end, is therefore no sign that it's stable. In the other limit, if its carbon can also become graphite with no barrier, which may be too easy, the precursor alone first goes on depositing at 575 °C in rev-vdW-DF2. Only bare C atoms and chains become graphite, so any other fragments can jam the face, and delay that by over 100 K. Near or below the simulated amounts of SiCl*, DFT's layers rebuild the face or react, so their saturation is unsure, and a real face may go on reacting.", "rev-vdW-DF2": 0.0, "r²SCAN+rVV10": 0.0, "optB88-vdW": 0.0, "RPBE": 0.0}, {"member": "SiH3N(CH3)2", "note": "The precursor's carbon has no sink in the model's main runs, so any that stays shuts the face, and limits the growth by assumption. A lack of deposition by the precursor alone, or a window's upper end, is therefore no sign that it's stable. In the other limit, if its carbon can also become graphite with no barrier, which may be too easy, the precursor alone first goes on depositing at 575 °C in rev-vdW-DF2. Only bare C atoms and chains become graphite, so any other fragments can jam the face, and delay that by over 100 K.", "rev-vdW-DF2": 0.0, "r²SCAN+rVV10": 0.0, "optB88-vdW": 0.0, "RPBE": 0.0}, {"member": "SiH4", "note": "The precursor's carbon has no sink in the model's main runs, so any that stays shuts the face, and limits the growth by assumption. A lack of deposition by the precursor alone, or a window's upper end, is therefore no sign that it's stable. In the other limit, if its carbon can also become graphite with no barrier, which may be too easy, the precursor alone first goes on depositing at 575 °C in rev-vdW-DF2. Only bare C atoms and chains become graphite, so any other fragments can jam the face, and delay that by over 100 K.", "rev-vdW-DF2": 0.0, "r²SCAN+rVV10": 0.0, "optB88-vdW": 0.0, "RPBE": 0.0}, {"member": "SiH4 and then H2", "note": "The precursor's carbon has no sink in the model's main runs, so any that stays shuts the face, and limits the growth by assumption. A lack of deposition by the precursor alone, or a window's upper end, is therefore no sign that it's stable. In the other limit, if its carbon can also become graphite with no barrier, which may be too easy, the precursor alone first goes on depositing at 575 °C in rev-vdW-DF2. Only bare C atoms and chains become graphite, so any other fragments can jam the face, and delay that by over 100 K.", "rev-vdW-DF2": 0.0, "r²SCAN+rVV10": 0.0, "optB88-vdW": 0.0, "RPBE": 0.0}, {"member": "SiHCl3 and then H2", "note": "The precursor's carbon has no sink in the model's main runs, so any that stays shuts the face, and limits the growth by assumption. A lack of deposition by the precursor alone, or a window's upper end, is therefore no sign that it's stable. In the other limit, if its carbon can also become graphite with no barrier, which may be too easy, the precursor alone first goes on depositing at 575 °C in rev-vdW-DF2. Only bare C atoms and chains become graphite, so any other fragments can jam the face, and delay that by over 100 K. Up to 400 °C the film is etched as TiCl4 in only some functionals (325 to 400 °C in rev-vdW-DF2; 375 to 400 °C in optB88-vdW), so that may be their error.", "rev-vdW-DF2": 0.0, "r²SCAN+rVV10": 0.0, "optB88-vdW": 0.0, "RPBE": 0.0}], "agreement": {"margin": 25.0, "all methods but RPBE": {"on_each_member's_sign": {"agree": 0, "disagree": 0, "too_close_to_tell": 12}, "on_each_pair's_order": {"agree": 0, "disagree": 0, "too_close_to_tell": 66}}, "all methods": {"on_each_member's_sign": {"agree": 0, "disagree": 0, "too_close_to_tell": 12}, "on_each_pair's_order": {"agree": 0, "disagree": 0, "too_close_to_tell": 66}}, "r²SCAN+rVV10 against rev-vdW-DF2": {"on_each_member's_sign": {"agree": 0, "disagree": 0, "too_close_to_tell": 12}, "on_each_pair's_order": {"agree": 0, "disagree": 0, "too_close_to_tell": 66}, "mean_difference": 0.0, "mean_absolute_difference_as_percent_of_the_mean_size": null, "mean_absolute_difference_in_changes_between_members_as_percent_of_their_mean_size": null}, "optB88-vdW against rev-vdW-DF2": {"on_each_member's_sign": {"agree": 0, "disagree": 0, "too_close_to_tell": 12}, "on_each_pair's_order": {"agree": 0, "disagree": 0, "too_close_to_tell": 66}, "mean_difference": 0.0, "mean_absolute_difference_as_percent_of_the_mean_size": null, "mean_absolute_difference_in_changes_between_members_as_percent_of_their_mean_size": null}, "RPBE against rev-vdW-DF2": {"on_each_member's_sign": {"agree": 0, "disagree": 0, "too_close_to_tell": 12}, "on_each_pair's_order": {"agree": 0, "disagree": 0, "too_close_to_tell": 66}, "mean_difference": 0.0, "mean_absolute_difference_as_percent_of_the_mean_size": null, "mean_absolute_difference_in_changes_between_members_as_percent_of_their_mean_size": null}}}]}